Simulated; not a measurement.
{"series": "Thermal ALD from Rh(CH2CHCHCH2)Cp and H2O", "what_changes": "the film or its face", "about": "These values are gathered from the members' own records, and the series may have further members that aren't given here. A pair of members is compared in the methods that have both. The methods disagree on it if two put it in opposite orders, each by more than any stated margin, and it's otherwise too close to tell if one is within that margin. Signs are counted likewise. A percentage is null where the mean size is within the margin. Agreement between methods doesn't show that they're right.", "quantities": [{"quantity": "the lowest temperature at which the film grows, limited or not, in K", "methods_and_checks": ["Our own mean-field simulations of thermal ALD on one face of the film, every 25 °C from 50 to 650 °C, with rate constants from plane-wave DFT: rev-vdW-DF2's structures and vibrations, and each functional's single points. Doses are 10 Pa of the precursor for 2 s and 100 Pa of each co-reactant for 10 s. optB88-vdW is close kin to rev-vdW-DF2, and RPBE has no dispersion, which can give a molecule a false barrier to landing. The model has only the film's own surface and buries free carbon only where a quantity says so, so it can miss the decomposition that ends a real window. It assumes that by-products never return, so that an uphill cycle can run, that a dose of Si or B limits itself, and that just one layer of a compound film can react in a cycle, and mixes freely. It also assumes that H and a co-reactant's own species don't crowd the precursor's, though in DFT's layers they do. Many windows rest on that, so a note gives rev-vdW-DF2's value with shared crowding where it differs. Each cycle has its own list of steps, whose choice can change a carbon-bearing precursor's growth hundreds of times, and decide whether there is any. A full layer can jam, since a step's products need their whole size in it, which can give a false lack of growth. Growth can be very sensitive to those sizes: making one residue 7% smaller cut one cycle's a hundredfold, and giving fragments that differ only in H their own sizes, in place of one, moved some onsets by over 200 K, in several functionals alike. Growth counts as the film's where it's near its composition, the precursor doesn't go on depositing with its residues, and no one foreign solid stays favoured, with over one atom a nm² of its foreign elements on the face, through all the doses (in unlimited growth, the precursor's) of the last cycle, or of most of the last ones where they swing. One usually is after some dose, so a real film may be impure. Growth doesn't count as self-limited where a longer dose of the precursor, or of a co-reactant with Al or Zn, was found to raise the deposit steeply, to several layers. All four functionals put every checked deposition from a halide, a carbonyl or RuO4 too far uphill, by about half of its enthalpy's mean size, so a lack of growth, or etching, may be false even where they agree. This model missed our pass mark against published processes (70% of each outcome right, and temperatures within 50 K, better than guessing their median and 75% in order). So did an earlier version, whose cases guided its changes. It ran at its own doses, on flat faces, and is fitted to no case, but wasn't built blind to any. Growth counted, self-limited or not, at any temperature that the paper tried, unless one foreign solid stayed favoured. The figures are rev-vdW-DF2's. Its new cases are too few for a pass. Of 6 processes that grew the metal, it grew it in 3, but all of those are just old cases with one more dose. In 6 that grew an oxide or a nitride, it grew no metal, but nothing else either. For 7 precursors, its temperatures of decomposition were a mean 219 K from the published ones (42% of the absolute temperature; +162 K with its sign), or 120 K (23%; +40 K) if their carbon can become graphite, against 85 K for guessing their median. Many of the published ones are only upper bounds, and one is disputed. On the old cases, which are no test of the changes, it grew the metal in 19 of the 24 that did (RPBE in 4, and rev-vdW-DF2 in 2 if every adsorbate crowds every other), and wrongly in 3 of the 11 that didn't. It was off by 78 K (16%; +58 K) in 18 lowest reported temperatures of growth, against 47 K for guessing, and by 267 K (50%; +255 K) in 8 of decomposition, or 126 K (24%; +37 K) with graphite, against 86 K. Temperatures outside 50 to 650 °C count as those ends, and without graphite 9 of the 15 precursors didn't decompose below 650 °C. Most of the processes that grew the metal burn the ligands of Ru, Rh or Ir, and none confirms the model's growth from a chloride, or of a silicide or an aluminide. The model also missed our pass mark on published processes for Co, Cu, Ni, Pt, W and four nitrides, with no silicide or aluminide among them. They were listed beforehand, but the model was then changed after runs on closely related cycles, and a few weren't calculated. In rev-vdW-DF2 it grew the metal in 13 of 15 that did (7 if every adsorbate crowds every other, and 4 in RPBE), though two of those were only a Cu precursor's own decomposition. The count stayed at 13 until more of nitrogen's steps were added, which made it 14, but that came after these results had been seen, so the gain is no test. It grew the metal in just 2 of 12 more that had been set aside as poorer tests. It grew a conducting nitride in 2 of 10 that did, and only from 450 °C. Of 28 that gave an oxide, another nitride or nothing, it wrongly grew the conductor in 11 (4 with that crowding), and nothing in 14. With O₂ or O₃ as the only co-reactant, all 12 processes of Co, Cu, Ni and W really gave oxides, but it gave the metal in 7. It was off by a mean 122 K (23% of the absolute temperature; +89 K with its sign) in 11 lowest reported temperatures of growth, most of all on the nitrides, against 79 K for guessing their median. In 11 temperatures of decomposition, many only bounds and none on Cu or Ni, it was off by 264 K (51%; +264 K), or 135 K (26%; +84 K) with graphite, against 66 K. Those figures count as 650 °C the 2 that didn't grow below that, and the 7 that didn't decompose (1 with graphite)."], "members": [{"member": "Rh(100)", "note": "With shared crowding, none. The cycles already deposit from 473 K in optB88-vdW (solid C) and 548 K in RPBE (solid C), and only the favouring of that solid keeps this from counting. How much of it would form wasn't calculated. At 325 °C rev-vdW-DF2 favours solid C after Rh(CH2CHCHCH2)Cp, by 0.74 eV an atom. The model keeps such atoms on top, for another dose to remove, so a real film may be less pure, or that solid. As the precursor lands, a ligand already lets go of much of its hold on the metal, so its binding includes that, and its first barriers aren't those of the whole molecule. Whether a search finds such a form is partly chance, and can make similar precursors' binding differ by over 2 eV. The precursor's carbon has no sink in the model's main runs, so any that stays shuts the face, and limits the growth by assumption. A lack of deposition by the precursor alone, or a window's upper end, is therefore no sign that it's stable. In the other limit, if its carbon can also become graphite with no barrier, which may be too easy, the precursor alone first goes on depositing at 275 °C in rev-vdW-DF2. Only bare C atoms and chains become graphite, so any other fragments can jam the face, and delay that by over 100 K. Near or below the simulated amounts of O*, DFT's layers rebuild the face or react, so their saturation is unsure, and a real face may go on reacting.", "rev-vdW-DF2": 498.0, "r²SCAN+rVV10": 548.0, "optB88-vdW": 498.0, "RPBE": 573.0}, {"member": "Rh(111)", "note": "With shared crowding, 873 K. The cycles already deposit from 648 K in r²SCAN+rVV10 (solid C), 623 K in optB88-vdW (solid C) and 823 K in RPBE (solid C), and only the favouring of that solid keeps this from counting. How much of it would form wasn't calculated. At 400 °C rev-vdW-DF2 favours solid C after Rh(CH2CHCHCH2)Cp, by 1.00 eV an atom. The model keeps such atoms on top, for another dose to remove, so a real film may be less pure, or that solid. As the precursor lands, a ligand already lets go of much of its hold on the metal, so its binding includes that, and its first barriers aren't those of the whole molecule. Whether a search finds such a form is partly chance, and can make similar precursors' binding differ by over 2 eV. The precursor's carbon has no sink in the model's main runs, so any that stays shuts the face, and limits the growth by assumption. A lack of deposition by the precursor alone, or a window's upper end, is therefore no sign that it's stable. In the other limit, if its carbon can also become graphite with no barrier, which may be too easy, the precursor alone first goes on depositing at 450 °C in rev-vdW-DF2. Only bare C atoms and chains become graphite, so any other fragments can jam the face, and delay that by over 100 K.", "rev-vdW-DF2": 648.0, "r²SCAN+rVV10": 673.0, "optB88-vdW": 648.0, "RPBE": 898.0}, {"member": "Rh(211)", "note": "With shared crowding, none. The cycles already deposit from 523 K in RPBE (solid C), and only the favouring of that solid keeps this from counting. How much of it would form wasn't calculated. At 325 °C rev-vdW-DF2 favours solid C after Rh(CH2CHCHCH2)Cp, by 0.83 eV an atom. The model keeps such atoms on top, for another dose to remove, so a real film may be less pure, or that solid. In the model all sites are alike, and each fragment and top has the best place that was found, so on this face every site can act as the step's edge, and the terraces have no paths of their own. As the precursor lands, a ligand already lets go of much of its hold on the metal, so its binding includes that, and its first barriers aren't those of the whole molecule. Whether a search finds such a form is partly chance, and can make similar precursors' binding differ by over 2 eV. The precursor's carbon has no sink in the model's main runs, so any that stays shuts the face, and limits the growth by assumption. A lack of deposition by the precursor alone, or a window's upper end, is therefore no sign that it's stable. In the other limit, if its carbon can also become graphite with no barrier, which may be too easy, the precursor alone first goes on depositing at 325 °C in rev-vdW-DF2. Only bare C atoms and chains become graphite, so any other fragments can jam the face, and delay that by over 100 K. At 275 °C in RPBE the cycles don't settle, but swing, and their mean is given. Such swings need the model's uniform layer, and may not be real.", "rev-vdW-DF2": 498.0, "r²SCAN+rVV10": 523.0, "optB88-vdW": 498.0, "RPBE": 548.0}], "agreement": {"margin": 25.0, "all methods but RPBE": {"on_each_member's_sign": {"agree": 3, "disagree": 0}, "on_each_pair's_order": {"agree": 2, "disagree": 0, "too_close_to_tell": 1}}, "all methods": {"on_each_member's_sign": {"agree": 3, "disagree": 0}, "on_each_pair's_order": {"agree": 2, "disagree": 0, "too_close_to_tell": 1}}, "r²SCAN+rVV10 against rev-vdW-DF2": {"on_each_member's_sign": {"agree": 3, "disagree": 0}, "on_each_pair's_order": {"agree": 2, "disagree": 0, "too_close_to_tell": 1}, "mean_difference": 33.3, "mean_absolute_difference_as_percent_of_the_mean_size": 6.1, "mean_absolute_difference_in_changes_between_members_as_percent_of_their_mean_size": 16.7}, "optB88-vdW against rev-vdW-DF2": {"on_each_member's_sign": {"agree": 3, "disagree": 0}, "on_each_pair's_order": {"agree": 2, "disagree": 0, "too_close_to_tell": 1}, "mean_difference": 0.0, "mean_absolute_difference_as_percent_of_the_mean_size": 0.0, "mean_absolute_difference_in_changes_between_members_as_percent_of_their_mean_size": 0.0}, "RPBE against rev-vdW-DF2": {"on_each_member's_sign": {"agree": 3, "disagree": 0}, "on_each_pair's_order": {"agree": 2, "disagree": 0, "too_close_to_tell": 1}, "mean_difference": 125.0, "mean_absolute_difference_as_percent_of_the_mean_size": 22.8, "mean_absolute_difference_in_changes_between_members_as_percent_of_their_mean_size": 133.3}}}, {"quantity": "the lowest temperature at which one dose of the precursor by itself leaves a C atom a nm² in broken ligands, in K", "methods_and_checks": ["Our own mean-field simulations of thermal ALD on one face of the film, every 25 °C from 50 to 650 °C, with rate constants from plane-wave DFT: rev-vdW-DF2's structures and vibrations, and each functional's single points. Doses are 10 Pa of the precursor for 2 s and 100 Pa of each co-reactant for 10 s. optB88-vdW is close kin to rev-vdW-DF2, and RPBE has no dispersion, which can give a molecule a false barrier to landing. The model has only the film's own surface and buries free carbon only where a quantity says so, so it can miss the decomposition that ends a real window. It assumes that by-products never return, so that an uphill cycle can run, that a dose of Si or B limits itself, and that just one layer of a compound film can react in a cycle, and mixes freely. It also assumes that H and a co-reactant's own species don't crowd the precursor's, though in DFT's layers they do. Many windows rest on that, so a note gives rev-vdW-DF2's value with shared crowding where it differs. Each cycle has its own list of steps, whose choice can change a carbon-bearing precursor's growth hundreds of times, and decide whether there is any. A full layer can jam, since a step's products need their whole size in it, which can give a false lack of growth. Growth can be very sensitive to those sizes: making one residue 7% smaller cut one cycle's a hundredfold, and giving fragments that differ only in H their own sizes, in place of one, moved some onsets by over 200 K, in several functionals alike. Growth counts as the film's where it's near its composition, the precursor doesn't go on depositing with its residues, and no one foreign solid stays favoured, with over one atom a nm² of its foreign elements on the face, through all the doses (in unlimited growth, the precursor's) of the last cycle, or of most of the last ones where they swing. One usually is after some dose, so a real film may be impure. Growth doesn't count as self-limited where a longer dose of the precursor, or of a co-reactant with Al or Zn, was found to raise the deposit steeply, to several layers. All four functionals put every checked deposition from a halide, a carbonyl or RuO4 too far uphill, by about half of its enthalpy's mean size, so a lack of growth, or etching, may be false even where they agree. This model missed our pass mark against published processes (70% of each outcome right, and temperatures within 50 K, better than guessing their median and 75% in order). So did an earlier version, whose cases guided its changes. It ran at its own doses, on flat faces, and is fitted to no case, but wasn't built blind to any. Growth counted, self-limited or not, at any temperature that the paper tried, unless one foreign solid stayed favoured. The figures are rev-vdW-DF2's. Its new cases are too few for a pass. Of 6 processes that grew the metal, it grew it in 3, but all of those are just old cases with one more dose. In 6 that grew an oxide or a nitride, it grew no metal, but nothing else either. For 7 precursors, its temperatures of decomposition were a mean 219 K from the published ones (42% of the absolute temperature; +162 K with its sign), or 120 K (23%; +40 K) if their carbon can become graphite, against 85 K for guessing their median. Many of the published ones are only upper bounds, and one is disputed. On the old cases, which are no test of the changes, it grew the metal in 19 of the 24 that did (RPBE in 4, and rev-vdW-DF2 in 2 if every adsorbate crowds every other), and wrongly in 3 of the 11 that didn't. It was off by 78 K (16%; +58 K) in 18 lowest reported temperatures of growth, against 47 K for guessing, and by 267 K (50%; +255 K) in 8 of decomposition, or 126 K (24%; +37 K) with graphite, against 86 K. Temperatures outside 50 to 650 °C count as those ends, and without graphite 9 of the 15 precursors didn't decompose below 650 °C. Most of the processes that grew the metal burn the ligands of Ru, Rh or Ir, and none confirms the model's growth from a chloride, or of a silicide or an aluminide. The model also missed our pass mark on published processes for Co, Cu, Ni, Pt, W and four nitrides, with no silicide or aluminide among them. They were listed beforehand, but the model was then changed after runs on closely related cycles, and a few weren't calculated. In rev-vdW-DF2 it grew the metal in 13 of 15 that did (7 if every adsorbate crowds every other, and 4 in RPBE), though two of those were only a Cu precursor's own decomposition. The count stayed at 13 until more of nitrogen's steps were added, which made it 14, but that came after these results had been seen, so the gain is no test. It grew the metal in just 2 of 12 more that had been set aside as poorer tests. It grew a conducting nitride in 2 of 10 that did, and only from 450 °C. Of 28 that gave an oxide, another nitride or nothing, it wrongly grew the conductor in 11 (4 with that crowding), and nothing in 14. With O₂ or O₃ as the only co-reactant, all 12 processes of Co, Cu, Ni and W really gave oxides, but it gave the metal in 7. It was off by a mean 122 K (23% of the absolute temperature; +89 K with its sign) in 11 lowest reported temperatures of growth, most of all on the nitrides, against 79 K for guessing their median. In 11 temperatures of decomposition, many only bounds and none on Cu or Ni, it was off by 264 K (51%; +264 K), or 135 K (26%; +84 K) with graphite, against 66 K. Those figures count as 650 °C the 2 that didn't grow below that, and the 7 that didn't decompose (1 with graphite)."], "members": [{"member": "Rh(100)", "note": "Perhaps lower in rev-vdW-DF2, r²SCAN+rVV10, optB88-vdW and RPBE. As the precursor lands, a ligand already lets go of much of its hold on the metal, so its binding includes that, and its first barriers aren't those of the whole molecule. Whether a search finds such a form is partly chance, and can make similar precursors' binding differ by over 2 eV. The precursor's carbon has no sink in the model's main runs, so any that stays shuts the face, and limits the growth by assumption. A lack of deposition by the precursor alone, or a window's upper end, is therefore no sign that it's stable. In the other limit, if its carbon can also become graphite with no barrier, which may be too easy, the precursor alone first goes on depositing at 275 °C in rev-vdW-DF2. Only bare C atoms and chains become graphite, so any other fragments can jam the face, and delay that by over 100 K.", "rev-vdW-DF2": 323.0, "r²SCAN+rVV10": 323.0, "optB88-vdW": 323.0, "RPBE": 323.0}, {"member": "Rh(111)", "note": "Perhaps lower in rev-vdW-DF2, r²SCAN+rVV10, optB88-vdW and RPBE. As the precursor lands, a ligand already lets go of much of its hold on the metal, so its binding includes that, and its first barriers aren't those of the whole molecule. Whether a search finds such a form is partly chance, and can make similar precursors' binding differ by over 2 eV. The precursor's carbon has no sink in the model's main runs, so any that stays shuts the face, and limits the growth by assumption. A lack of deposition by the precursor alone, or a window's upper end, is therefore no sign that it's stable. In the other limit, if its carbon can also become graphite with no barrier, which may be too easy, the precursor alone first goes on depositing at 450 °C in rev-vdW-DF2. Only bare C atoms and chains become graphite, so any other fragments can jam the face, and delay that by over 100 K.", "rev-vdW-DF2": 323.0, "r²SCAN+rVV10": 323.0, "optB88-vdW": 323.0, "RPBE": 323.0}, {"member": "Rh(211)", "note": "Perhaps lower in rev-vdW-DF2, r²SCAN+rVV10 and optB88-vdW. In the model all sites are alike, and each fragment and top has the best place that was found, so on this face every site can act as the step's edge, and the terraces have no paths of their own. As the precursor lands, a ligand already lets go of much of its hold on the metal, so its binding includes that, and its first barriers aren't those of the whole molecule. Whether a search finds such a form is partly chance, and can make similar precursors' binding differ by over 2 eV. The precursor's carbon has no sink in the model's main runs, so any that stays shuts the face, and limits the growth by assumption. A lack of deposition by the precursor alone, or a window's upper end, is therefore no sign that it's stable. In the other limit, if its carbon can also become graphite with no barrier, which may be too easy, the precursor alone first goes on depositing at 325 °C in rev-vdW-DF2. Only bare C atoms and chains become graphite, so any other fragments can jam the face, and delay that by over 100 K.", "rev-vdW-DF2": 323.0, "r²SCAN+rVV10": 323.0, "optB88-vdW": 323.0, "RPBE": 348.0}], "agreement": {"margin": 25.0, "all methods but RPBE": {"on_each_member's_sign": {"agree": 3, "disagree": 0}, "on_each_pair's_order": {"agree": 0, "disagree": 0, "too_close_to_tell": 3}}, "all methods": {"on_each_member's_sign": {"agree": 3, "disagree": 0}, "on_each_pair's_order": {"agree": 0, "disagree": 0, "too_close_to_tell": 3}}, "r²SCAN+rVV10 against rev-vdW-DF2": {"on_each_member's_sign": {"agree": 3, "disagree": 0}, "on_each_pair's_order": {"agree": 0, "disagree": 0, "too_close_to_tell": 3}, "mean_difference": 0.0, "mean_absolute_difference_as_percent_of_the_mean_size": 0.0, "mean_absolute_difference_in_changes_between_members_as_percent_of_their_mean_size": null}, "optB88-vdW against rev-vdW-DF2": {"on_each_member's_sign": {"agree": 3, "disagree": 0}, "on_each_pair's_order": {"agree": 0, "disagree": 0, "too_close_to_tell": 3}, "mean_difference": 0.0, "mean_absolute_difference_as_percent_of_the_mean_size": 0.0, "mean_absolute_difference_in_changes_between_members_as_percent_of_their_mean_size": null}, "RPBE against rev-vdW-DF2": {"on_each_member's_sign": {"agree": 3, "disagree": 0}, "on_each_pair's_order": {"agree": 0, "disagree": 0, "too_close_to_tell": 3}, "mean_difference": 8.33, "mean_absolute_difference_as_percent_of_the_mean_size": 2.6, "mean_absolute_difference_in_changes_between_members_as_percent_of_their_mean_size": null}}}, {"quantity": "the lowest temperature at which the precursor by itself goes on depositing if its carbon can also become graphite with no barrier, in K", "methods_and_checks": ["Our own mean-field simulations of thermal ALD on one face of the film, every 25 °C from 50 to 650 °C, with rate constants from plane-wave DFT: rev-vdW-DF2's structures and vibrations, and each functional's single points. Doses are 10 Pa of the precursor for 2 s and 100 Pa of each co-reactant for 10 s. optB88-vdW is close kin to rev-vdW-DF2, and RPBE has no dispersion, which can give a molecule a false barrier to landing. The model has only the film's own surface and buries free carbon only where a quantity says so, so it can miss the decomposition that ends a real window. It assumes that by-products never return, so that an uphill cycle can run, that a dose of Si or B limits itself, and that just one layer of a compound film can react in a cycle, and mixes freely. It also assumes that H and a co-reactant's own species don't crowd the precursor's, though in DFT's layers they do. Many windows rest on that, so a note gives rev-vdW-DF2's value with shared crowding where it differs. Each cycle has its own list of steps, whose choice can change a carbon-bearing precursor's growth hundreds of times, and decide whether there is any. A full layer can jam, since a step's products need their whole size in it, which can give a false lack of growth. Growth can be very sensitive to those sizes: making one residue 7% smaller cut one cycle's a hundredfold, and giving fragments that differ only in H their own sizes, in place of one, moved some onsets by over 200 K, in several functionals alike. Growth counts as the film's where it's near its composition, the precursor doesn't go on depositing with its residues, and no one foreign solid stays favoured, with over one atom a nm² of its foreign elements on the face, through all the doses (in unlimited growth, the precursor's) of the last cycle, or of most of the last ones where they swing. One usually is after some dose, so a real film may be impure. Growth doesn't count as self-limited where a longer dose of the precursor, or of a co-reactant with Al or Zn, was found to raise the deposit steeply, to several layers. All four functionals put every checked deposition from a halide, a carbonyl or RuO4 too far uphill, by about half of its enthalpy's mean size, so a lack of growth, or etching, may be false even where they agree. This model missed our pass mark against published processes (70% of each outcome right, and temperatures within 50 K, better than guessing their median and 75% in order). So did an earlier version, whose cases guided its changes. It ran at its own doses, on flat faces, and is fitted to no case, but wasn't built blind to any. Growth counted, self-limited or not, at any temperature that the paper tried, unless one foreign solid stayed favoured. The figures are rev-vdW-DF2's. Its new cases are too few for a pass. Of 6 processes that grew the metal, it grew it in 3, but all of those are just old cases with one more dose. In 6 that grew an oxide or a nitride, it grew no metal, but nothing else either. For 7 precursors, its temperatures of decomposition were a mean 219 K from the published ones (42% of the absolute temperature; +162 K with its sign), or 120 K (23%; +40 K) if their carbon can become graphite, against 85 K for guessing their median. Many of the published ones are only upper bounds, and one is disputed. On the old cases, which are no test of the changes, it grew the metal in 19 of the 24 that did (RPBE in 4, and rev-vdW-DF2 in 2 if every adsorbate crowds every other), and wrongly in 3 of the 11 that didn't. It was off by 78 K (16%; +58 K) in 18 lowest reported temperatures of growth, against 47 K for guessing, and by 267 K (50%; +255 K) in 8 of decomposition, or 126 K (24%; +37 K) with graphite, against 86 K. Temperatures outside 50 to 650 °C count as those ends, and without graphite 9 of the 15 precursors didn't decompose below 650 °C. Most of the processes that grew the metal burn the ligands of Ru, Rh or Ir, and none confirms the model's growth from a chloride, or of a silicide or an aluminide. The model also missed our pass mark on published processes for Co, Cu, Ni, Pt, W and four nitrides, with no silicide or aluminide among them. They were listed beforehand, but the model was then changed after runs on closely related cycles, and a few weren't calculated. In rev-vdW-DF2 it grew the metal in 13 of 15 that did (7 if every adsorbate crowds every other, and 4 in RPBE), though two of those were only a Cu precursor's own decomposition. The count stayed at 13 until more of nitrogen's steps were added, which made it 14, but that came after these results had been seen, so the gain is no test. It grew the metal in just 2 of 12 more that had been set aside as poorer tests. It grew a conducting nitride in 2 of 10 that did, and only from 450 °C. Of 28 that gave an oxide, another nitride or nothing, it wrongly grew the conductor in 11 (4 with that crowding), and nothing in 14. With O₂ or O₃ as the only co-reactant, all 12 processes of Co, Cu, Ni and W really gave oxides, but it gave the metal in 7. It was off by a mean 122 K (23% of the absolute temperature; +89 K with its sign) in 11 lowest reported temperatures of growth, most of all on the nitrides, against 79 K for guessing their median. In 11 temperatures of decomposition, many only bounds and none on Cu or Ni, it was off by 264 K (51%; +264 K), or 135 K (26%; +84 K) with graphite, against 66 K. Those figures count as 650 °C the 2 that didn't grow below that, and the 7 that didn't decompose (1 with graphite)."], "members": [{"member": "Rh(100)", "note": "As the precursor lands, a ligand already lets go of much of its hold on the metal, so its binding includes that, and its first barriers aren't those of the whole molecule. Whether a search finds such a form is partly chance, and can make similar precursors' binding differ by over 2 eV. The precursor's carbon has no sink in the model's main runs, so any that stays shuts the face, and limits the growth by assumption. A lack of deposition by the precursor alone, or a window's upper end, is therefore no sign that it's stable. In the other limit, if its carbon can also become graphite with no barrier, which may be too easy, the precursor alone first goes on depositing at 275 °C in rev-vdW-DF2. Only bare C atoms and chains become graphite, so any other fragments can jam the face, and delay that by over 100 K.", "rev-vdW-DF2": 548.0, "r²SCAN+rVV10": 623.0, "optB88-vdW": 473.0, "RPBE": 473.0}, {"member": "Rh(111)", "note": "As the precursor lands, a ligand already lets go of much of its hold on the metal, so its binding includes that, and its first barriers aren't those of the whole molecule. Whether a search finds such a form is partly chance, and can make similar precursors' binding differ by over 2 eV. The precursor's carbon has no sink in the model's main runs, so any that stays shuts the face, and limits the growth by assumption. A lack of deposition by the precursor alone, or a window's upper end, is therefore no sign that it's stable. In the other limit, if its carbon can also become graphite with no barrier, which may be too easy, the precursor alone first goes on depositing at 450 °C in rev-vdW-DF2. Only bare C atoms and chains become graphite, so any other fragments can jam the face, and delay that by over 100 K.", "rev-vdW-DF2": 723.0, "r²SCAN+rVV10": 773.0, "optB88-vdW": 723.0, "RPBE": 648.0}, {"member": "Rh(211)", "note": "With shared crowding, 473 K. In the model all sites are alike, and each fragment and top has the best place that was found, so on this face every site can act as the step's edge, and the terraces have no paths of their own. As the precursor lands, a ligand already lets go of much of its hold on the metal, so its binding includes that, and its first barriers aren't those of the whole molecule. Whether a search finds such a form is partly chance, and can make similar precursors' binding differ by over 2 eV. The precursor's carbon has no sink in the model's main runs, so any that stays shuts the face, and limits the growth by assumption. A lack of deposition by the precursor alone, or a window's upper end, is therefore no sign that it's stable. In the other limit, if its carbon can also become graphite with no barrier, which may be too easy, the precursor alone first goes on depositing at 325 °C in rev-vdW-DF2. Only bare C atoms and chains become graphite, so any other fragments can jam the face, and delay that by over 100 K.", "rev-vdW-DF2": 598.0, "r²SCAN+rVV10": 648.0, "optB88-vdW": 623.0, "RPBE": 523.0}], "agreement": {"margin": 25.0, "all methods but RPBE": {"on_each_member's_sign": {"agree": 3, "disagree": 0}, "on_each_pair's_order": {"agree": 2, "disagree": 0, "too_close_to_tell": 1}}, "all methods": {"on_each_member's_sign": {"agree": 3, "disagree": 0}, "on_each_pair's_order": {"agree": 2, "disagree": 0, "too_close_to_tell": 1}}, "r²SCAN+rVV10 against rev-vdW-DF2": {"on_each_member's_sign": {"agree": 3, "disagree": 0}, "on_each_pair's_order": {"agree": 2, "disagree": 0, "too_close_to_tell": 1}, "mean_difference": 58.3, "mean_absolute_difference_as_percent_of_the_mean_size": 9.4, "mean_absolute_difference_in_changes_between_members_as_percent_of_their_mean_size": 14.3}, "optB88-vdW against rev-vdW-DF2": {"on_each_member's_sign": {"agree": 3, "disagree": 0}, "on_each_pair's_order": {"agree": 3, "disagree": 0}, "mean_difference": -16.7, "mean_absolute_difference_as_percent_of_the_mean_size": 5.4, "mean_absolute_difference_in_changes_between_members_as_percent_of_their_mean_size": 57.1}, "RPBE against rev-vdW-DF2": {"on_each_member's_sign": {"agree": 3, "disagree": 0}, "on_each_pair's_order": {"agree": 3, "disagree": 0}, "mean_difference": -75.0, "mean_absolute_difference_as_percent_of_the_mean_size": 12.0, "mean_absolute_difference_in_changes_between_members_as_percent_of_their_mean_size": 0.0}}}, {"quantity": "the width of the film's window of self-limited growth up to 400 °C, in K (25 for each temperature in it)", "methods_and_checks": ["Our own mean-field simulations of thermal ALD on one face of the film, every 25 °C from 50 to 650 °C, with rate constants from plane-wave DFT: rev-vdW-DF2's structures and vibrations, and each functional's single points. Doses are 10 Pa of the precursor for 2 s and 100 Pa of each co-reactant for 10 s. optB88-vdW is close kin to rev-vdW-DF2, and RPBE has no dispersion, which can give a molecule a false barrier to landing. The model has only the film's own surface and buries free carbon only where a quantity says so, so it can miss the decomposition that ends a real window. It assumes that by-products never return, so that an uphill cycle can run, that a dose of Si or B limits itself, and that just one layer of a compound film can react in a cycle, and mixes freely. It also assumes that H and a co-reactant's own species don't crowd the precursor's, though in DFT's layers they do. Many windows rest on that, so a note gives rev-vdW-DF2's value with shared crowding where it differs. Each cycle has its own list of steps, whose choice can change a carbon-bearing precursor's growth hundreds of times, and decide whether there is any. A full layer can jam, since a step's products need their whole size in it, which can give a false lack of growth. Growth can be very sensitive to those sizes: making one residue 7% smaller cut one cycle's a hundredfold, and giving fragments that differ only in H their own sizes, in place of one, moved some onsets by over 200 K, in several functionals alike. Growth counts as the film's where it's near its composition, the precursor doesn't go on depositing with its residues, and no one foreign solid stays favoured, with over one atom a nm² of its foreign elements on the face, through all the doses (in unlimited growth, the precursor's) of the last cycle, or of most of the last ones where they swing. One usually is after some dose, so a real film may be impure. Growth doesn't count as self-limited where a longer dose of the precursor, or of a co-reactant with Al or Zn, was found to raise the deposit steeply, to several layers. All four functionals put every checked deposition from a halide, a carbonyl or RuO4 too far uphill, by about half of its enthalpy's mean size, so a lack of growth, or etching, may be false even where they agree. This model missed our pass mark against published processes (70% of each outcome right, and temperatures within 50 K, better than guessing their median and 75% in order). So did an earlier version, whose cases guided its changes. It ran at its own doses, on flat faces, and is fitted to no case, but wasn't built blind to any. Growth counted, self-limited or not, at any temperature that the paper tried, unless one foreign solid stayed favoured. The figures are rev-vdW-DF2's. Its new cases are too few for a pass. Of 6 processes that grew the metal, it grew it in 3, but all of those are just old cases with one more dose. In 6 that grew an oxide or a nitride, it grew no metal, but nothing else either. For 7 precursors, its temperatures of decomposition were a mean 219 K from the published ones (42% of the absolute temperature; +162 K with its sign), or 120 K (23%; +40 K) if their carbon can become graphite, against 85 K for guessing their median. Many of the published ones are only upper bounds, and one is disputed. On the old cases, which are no test of the changes, it grew the metal in 19 of the 24 that did (RPBE in 4, and rev-vdW-DF2 in 2 if every adsorbate crowds every other), and wrongly in 3 of the 11 that didn't. It was off by 78 K (16%; +58 K) in 18 lowest reported temperatures of growth, against 47 K for guessing, and by 267 K (50%; +255 K) in 8 of decomposition, or 126 K (24%; +37 K) with graphite, against 86 K. Temperatures outside 50 to 650 °C count as those ends, and without graphite 9 of the 15 precursors didn't decompose below 650 °C. Most of the processes that grew the metal burn the ligands of Ru, Rh or Ir, and none confirms the model's growth from a chloride, or of a silicide or an aluminide. The model also missed our pass mark on published processes for Co, Cu, Ni, Pt, W and four nitrides, with no silicide or aluminide among them. They were listed beforehand, but the model was then changed after runs on closely related cycles, and a few weren't calculated. In rev-vdW-DF2 it grew the metal in 13 of 15 that did (7 if every adsorbate crowds every other, and 4 in RPBE), though two of those were only a Cu precursor's own decomposition. The count stayed at 13 until more of nitrogen's steps were added, which made it 14, but that came after these results had been seen, so the gain is no test. It grew the metal in just 2 of 12 more that had been set aside as poorer tests. It grew a conducting nitride in 2 of 10 that did, and only from 450 °C. Of 28 that gave an oxide, another nitride or nothing, it wrongly grew the conductor in 11 (4 with that crowding), and nothing in 14. With O₂ or O₃ as the only co-reactant, all 12 processes of Co, Cu, Ni and W really gave oxides, but it gave the metal in 7. It was off by a mean 122 K (23% of the absolute temperature; +89 K with its sign) in 11 lowest reported temperatures of growth, most of all on the nitrides, against 79 K for guessing their median. In 11 temperatures of decomposition, many only bounds and none on Cu or Ni, it was off by 264 K (51%; +264 K), or 135 K (26%; +84 K) with graphite, against 66 K. Those figures count as 650 °C the 2 that didn't grow below that, and the 7 that didn't decompose (1 with graphite)."], "members": [{"member": "Rh(100)", "note": "With shared crowding, 0 K. The precursor's own deposition leaves 50 K of rev-vdW-DF2's window if its carbon can also become graphite with no barrier. At 325 °C rev-vdW-DF2 favours solid C after Rh(CH2CHCHCH2)Cp, by 0.74 eV an atom. The model keeps such atoms on top, for another dose to remove, so a real film may be less pure, or that solid. As the precursor lands, a ligand already lets go of much of its hold on the metal, so its binding includes that, and its first barriers aren't those of the whole molecule. Whether a search finds such a form is partly chance, and can make similar precursors' binding differ by over 2 eV. The precursor's carbon has no sink in the model's main runs, so any that stays shuts the face, and limits the growth by assumption. A lack of deposition by the precursor alone, or a window's upper end, is therefore no sign that it's stable. In the other limit, if its carbon can also become graphite with no barrier, which may be too easy, the precursor alone first goes on depositing at 275 °C in rev-vdW-DF2. Only bare C atoms and chains become graphite, so any other fragments can jam the face, and delay that by over 100 K. Near or below the simulated amounts of O*, DFT's layers rebuild the face or react, so their saturation is unsure, and a real face may go on reacting.", "rev-vdW-DF2": 200.0, "r²SCAN+rVV10": 150.0, "optB88-vdW": 200.0, "RPBE": 125.0}, {"member": "Rh(111)", "note": "With shared crowding, 0 K. At 400 °C rev-vdW-DF2 favours solid C after Rh(CH2CHCHCH2)Cp, by 1.00 eV an atom. The model keeps such atoms on top, for another dose to remove, so a real film may be less pure, or that solid. As the precursor lands, a ligand already lets go of much of its hold on the metal, so its binding includes that, and its first barriers aren't those of the whole molecule. Whether a search finds such a form is partly chance, and can make similar precursors' binding differ by over 2 eV. The precursor's carbon has no sink in the model's main runs, so any that stays shuts the face, and limits the growth by assumption. A lack of deposition by the precursor alone, or a window's upper end, is therefore no sign that it's stable. In the other limit, if its carbon can also become graphite with no barrier, which may be too easy, the precursor alone first goes on depositing at 450 °C in rev-vdW-DF2. Only bare C atoms and chains become graphite, so any other fragments can jam the face, and delay that by over 100 K.", "rev-vdW-DF2": 50.0, "r²SCAN+rVV10": 25.0, "optB88-vdW": 50.0, "RPBE": 0.0}, {"member": "Rh(211)", "note": "With shared crowding, 0 K. The precursor's own deposition leaves 100 K of rev-vdW-DF2's window if its carbon can also become graphite with no barrier. At 325 °C rev-vdW-DF2 favours solid C after Rh(CH2CHCHCH2)Cp, by 0.83 eV an atom. The model keeps such atoms on top, for another dose to remove, so a real film may be less pure, or that solid. In the model all sites are alike, and each fragment and top has the best place that was found, so on this face every site can act as the step's edge, and the terraces have no paths of their own. As the precursor lands, a ligand already lets go of much of its hold on the metal, so its binding includes that, and its first barriers aren't those of the whole molecule. Whether a search finds such a form is partly chance, and can make similar precursors' binding differ by over 2 eV. The precursor's carbon has no sink in the model's main runs, so any that stays shuts the face, and limits the growth by assumption. A lack of deposition by the precursor alone, or a window's upper end, is therefore no sign that it's stable. In the other limit, if its carbon can also become graphite with no barrier, which may be too easy, the precursor alone first goes on depositing at 325 °C in rev-vdW-DF2. Only bare C atoms and chains become graphite, so any other fragments can jam the face, and delay that by over 100 K. At 275 °C in RPBE the cycles don't settle, but swing, and their mean is given. Such swings need the model's uniform layer, and may not be real.", "rev-vdW-DF2": 200.0, "r²SCAN+rVV10": 175.0, "optB88-vdW": 200.0, "RPBE": 150.0}], "agreement": {"margin": 25.0, "all methods but RPBE": {"on_each_member's_sign": {"agree": 2, "disagree": 0, "too_close_to_tell": 1}, "on_each_pair's_order": {"agree": 2, "disagree": 0, "too_close_to_tell": 1}}, "all methods": {"on_each_member's_sign": {"agree": 2, "disagree": 0, "too_close_to_tell": 1}, "on_each_pair's_order": {"agree": 2, "disagree": 0, "too_close_to_tell": 1}}, "r²SCAN+rVV10 against rev-vdW-DF2": {"on_each_member's_sign": {"agree": 2, "disagree": 0, "too_close_to_tell": 1}, "on_each_pair's_order": {"agree": 2, "disagree": 0, "too_close_to_tell": 1}, "mean_difference": -33.3, "mean_absolute_difference_as_percent_of_the_mean_size": 22.2, "mean_absolute_difference_in_changes_between_members_as_percent_of_their_mean_size": 16.7}, "optB88-vdW against rev-vdW-DF2": {"on_each_member's_sign": {"agree": 3, "disagree": 0}, "on_each_pair's_order": {"agree": 2, "disagree": 0, "too_close_to_tell": 1}, "mean_difference": 0.0, "mean_absolute_difference_as_percent_of_the_mean_size": 0.0, "mean_absolute_difference_in_changes_between_members_as_percent_of_their_mean_size": 0.0}, "RPBE against rev-vdW-DF2": {"on_each_member's_sign": {"agree": 2, "disagree": 0, "too_close_to_tell": 1}, "on_each_pair's_order": {"agree": 2, "disagree": 0, "too_close_to_tell": 1}, "mean_difference": -58.3, "mean_absolute_difference_as_percent_of_the_mean_size": 38.9, "mean_absolute_difference_in_changes_between_members_as_percent_of_their_mean_size": 16.7}}}]}